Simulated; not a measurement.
{"reaction": "RuF5 + CH3CH2OH → Ru(CH3CH2O)F4 + HF", "what": "Protolysis in the gas: the CH3CH2O of CH3CH2OH takes the place of F on Ru, and that leaves with its H.", "about": "One reaction of two uncharged molecules in the gas. The first is a precursor for atomic layer or chemical vapour deposition, a fragment of one or the product of its earlier exchanges, and the other a co-reactant, etchant, by-product or radical that it may meet. Such reactions run where doses overlap, and are only analogues of those on a surface. The reaction was listed by rule, so the same pair may react faster in another way, and its molecules may never have been made. Each is taken as a monomer, though some, such as BH3 and many of Al's, dimerise. Formulas show which atoms are joined, and no multiple bonds.", "method": {"program": "PySCF 2.15.1, in Gaussian basis sets with density fitting. Elements beyond Kr have scalar-relativistic core potentials, and lighter ones no relativity.", "search": "The learned potential OrbMol-v2 searched each molecule's shapes, conformers and spins. It sought the path from random guesses with the bonds half made, and by drawing the free molecules together, and followed each saddle down on both sides. Isomers of one complex are taken to interconvert freely.", "structures": "The lowest few forms of each molecule and the lowest path's saddles were relaxed in ωB97X-D3(BJ), in def2-TZVP with def2-SVP on C and H. So were that path's intermediates, and the reactants' complex and the deepest one where the potential binds them by over 34 kJ/mol, in one whole spin. That functional also gave the harmonic vibrations (by finite differences), the dipoles, the Mayer bond orders and the Hirshfeld charges, whose free atoms are spherical, spin-restricted Hartree–Fock ones.", "energies": "Single points on those structures in def2-TZVPD, with no counterpoise correction. ωB97M-V is the main method, and each molecule has the spin that is lowest in it. Open shells are unrestricted, and so is a singlet saddle, pair's complex or molecule with a partly filled d shell, where ωB97X-D3(BJ) finds that lower. Those states were tested for stability only in that functional, from which the others start. The d⁰ molecules of Cr, Ru and Os were tested too, unless a doubt says otherwise, but are taken as open shells only where all four functionals prefer that by 8 kJ/mol or more, since exact exchange favours it. Other singlet molecules are restricted and untested. r²SCAN has no exact exchange, and usually puts barriers too low. Spin–orbit coupling is left out, but for the levels of free O, OH and halogen atoms, which are from separate first-order PBE0 runs in our DFT code.", "CCSD(T)": "On restricted Hartree–Fock orbitals with a frozen core, in def2-TZVPP, plus MP2's change on going to def2-QZVPP. It isn't extrapolated to a complete basis. Transition metals' outer s and p shells, and the d shells of Ga to Br and In to I, are correlated in these valence bases with no counterpoise correction, which overbinds their saddles and complexes (by up to 26 kJ/mol, or 39%, in a few tests in MP2).", "thermal_terms": "Ideal gases at 1 bar, of rigid rotors with unscaled harmonic vibrations, each in one conformer. The entropy of modes under about 100 cm⁻¹ is damped by Grimme's formula. All the methods share these terms.", "rates": "Transition-state theory from the free reactants over each saddle, with Eckart's tunnelling. That is in series with their meeting, as hard spheres 5 Å across, and with the products' parting, by detailed balance with such a meeting (or for a single product, with its falling apart at kT/h). They're forward rates, in the limit of high pressure, with any complex in a steady state. An error of 10 kJ/mol changes one eightfold at 300 °C. The shared entropies' error can be tenfold too, and isn't in the spread."}, "known_errors": ["Against measurements on small molecules, ωB97M-V missed three of our five marks. Its reaction enthalpies are off by 7 kJ/mol on average (8%) in 27 cases with no transition metal, which passed, and by 20 (24%) in 14 with one, which missed. Its 16 rates of abstraction are off threefold on average, which passed. Its 12 other rates are off twentyfold, and their changes between like cases by 106%, which missed. The worst are its only two of transition metals: Ti(NMe2)4 with NH3 is ten million times too slow, for no known reason, and Fe(CO)4 with H2, which changes spin, 20,000 times too fast. Its 20 activation energies are off by 7 kJ/mol (42%), which missed. In that order CCSD(T), which lacks that Ti case, is off by 6%, 16%, elevenfold, eightfold and 21%. Four more cases have no calculated rate. Nearly all the rates are of silanes and germanes, and none is of Mo, W, Ru, Rh or Ir, nor of an exchange between centres, a silylation, an addition to an oxo or a transfer of O.", "In 47 random cases with a rate, most of them small, a separate search from other random starts gave one over ten times higher in 1 (2%), by 300,000 times, and over ten times lower in 2.", "DFT refines only the potential's lowest saddle for a stage, unless that fails. "], "molecules": {"RuF5": {"spin": "quartet", "reacting_bonds": ["Ru–F 1.83 Å, order 0.89"], "charges_e": ["Ru +1.02"], "dipole_D": 0.68, "symmetry_number": 4}, "CH3CH2OH": {"spin": "singlet", "reacting_bonds": ["H–O 0.96 Å, order 0.98"], "dipole_D": 1.66, "symmetry_number": 1}, "Ru(CH3CH2O)F4": {"spin": "quartet", "other_spins_over_it_kJ_mol": {"doublet": {"ωB97M-V": 32.6, "PW6B95-D3(BJ)": 36.0, "PBE0-D3(BJ)": 44.8, "r²SCAN-D4": 55.8}}, "reacting_bonds": ["Ru–O 1.79 Å, order 1.19"], "charges_e": ["Ru +0.96"], "dipole_D": 3.66, "symmetry_number": 1}, "HF": {"spin": "singlet", "reacting_bonds": ["H–F 0.93 Å, order 0.97"], "dipole_D": 1.9, "symmetry_number": 1}}, "reaction_enthalpy_at_298_K_kJ_mol": {"ωB97M-V": -75.4, "PW6B95-D3(BJ)": -80.7, "PBE0-D3(BJ)": -78.4, "r²SCAN-D4": -73.8, "CCSD(T)": -92.5, "range": "18.7 kJ/mol, 23% of their mean size", "signs": "agree"}, "of_which_zero_point_kJ_mol": -6.5, "reaction_entropy_at_298_K_J_mol_K": -21.6, "ωB97M-V_reaction_free_energy_at_1_bar_kJ_mol": {"100 °C": -66.9, "200 °C": -64.2, "300 °C": -61.6, "400 °C": -59.0}, "paths": [{"whole_spin": "quartet", "tries": 176, "path": "The lowest found. A lower one may exist.", "stages": [{"imaginary_mode_cm-1": "390i", "enthalpy_over_the_free_reactants_at_298_K_kJ_mol": {"ωB97M-V": -92.5, "PW6B95-D3(BJ)": -89.5, "PBE0-D3(BJ)": -92.0, "r²SCAN-D4": -104.9, "range": "15.4 kJ/mol, 16% of their mean size", "signs": "agree"}, "of_which_zero_point_kJ_mol": -1.2, "entropy_at_298_K_J_mol_K": -174.4, "parting": ["Ru–F 2.11 Å, order 0.43", "H–O 1.40 Å, order 0.26"], "forming": ["Ru–O 1.93 Å, order 0.78", "H–F 1.05 Å, order 0.66"], "charge_on_the_first_reactants_atoms_e": -0.11, "spin_on_them": 2.86, "structure_Å": "Ru 0.00 0.00 0.00; F -0.83 1.22 -1.08; F -1.20 0.34 1.34; F 1.25 1.18 0.53; F 0.76 -1.35 1.00; F -1.22 -1.45 -0.93; C 3.27 -0.55 -1.30; H 4.20 -1.13 -1.40; H 3.24 -0.14 -0.28; H 3.28 0.28 -2.01; C 2.09 -1.47 -1.56; H 2.16 -1.93 -2.56; H 2.03 -2.27 -0.81; O 0.84 -0.74 -1.57; H -0.37 -1.44 -1.55"}], "lowest_complexes_found": [{"what": "the reactants' complex", "enthalpy_over_the_free_reactants_at_298_K_kJ_mol": {"ωB97M-V": -169.0, "PW6B95-D3(BJ)": -162.2, "PBE0-D3(BJ)": -160.4, "r²SCAN-D4": -169.8, "range": "9.4 kJ/mol, 6% of their mean size", "signs": "agree"}, "entropy_at_298_K_J_mol_K": -169.0, "parting": ["Ru–F 1.84 Å, order 0.86", "H–O 0.97 Å, order 0.93"], "forming": ["Ru–O 2.08 Å, order 0.45", "H–F 2.51 Å, order 0.00"], "charge_on_the_first_reactants_atoms_e": -0.29, "spin_on_them": 2.98}]}], "rates": {"°C": [100, 200, 300, 400], "log10_rate_constant_cm3_per_molecule_and_s": {"ωB97M-V": [-9.4, -9.4, -9.4, -9.3], "PW6B95-D3(BJ)": [-9.4, -9.4, -9.4, -9.3], "PBE0-D3(BJ)": [-9.4, -9.4, -9.4, -9.3], "r²SCAN-D4": [-9.4, -9.4, -9.3, -9.3], "range": [0.0, 0.0, 0.1, 0.0]}, "ωB97M-V_log10_chance_per_collision": [0.0, 0.0, 0.0, 0.0], "ωB97M-V_limited_at_300_°C_by": "the reactants' meeting, so this is only a ceiling, and the need to line up can make the real rate far lower", "ωB97M-V_tunnelling_factor_at_the_highest_saddle": [1.0, 1.0, 1.0, 1.0]}, "doubts": ["Some of these results are doubtful; see the notes after them."], "notes_on_the_results": {"doubts": ["Its highest saddle lies below the free reactants in electronic energy, where transition-state theory overstates the rate. No barrier was sought on the way into the complex before it."]}, "run_times": ["search over shapes, conformers and spins, with the learned potential OrbMol-v2, 4 runs (2 to 13 atoms): 12 to 68 s each on 4 vCPUs (AMD EPYC, Intel Xeon).", "ωB97X-D3(BJ) relaxations and vibrations, and single points in four functionals, in PySCF, 2 runs (6 to 13 atoms): 3,457 to 4,537 s each on 16 vCPUs (AMD EPYC).", "ωB97X-D3(BJ) relaxations and vibrations, and single points in four functionals, in PySCF, 2 runs (2 to 9 atoms): 10 to 112 s each on 4 vCPUs (AMD EPYC, Intel Xeon).", "search for a reaction's path, with the learned potential OrbMol-v2, 2 runs (15 atoms): 233 to 330 s each on 16 vCPUs (AMD EPYC, Intel Xeon).", "ωB97X-D3(BJ) saddle search and vibrations, and single points in four functionals, in PySCF (15 atoms): 2,301 s on 8 vCPUs (AMD EPYC).", "ωB97X-D3(BJ) relaxation of a complex, its vibrations, and single points in four functionals, in PySCF (15 atoms): 2,640 s on 8 vCPUs (AMD EPYC).", "CCSD(T) in a triple-zeta basis, and MP2 in that and a quadruple-zeta one, in PySCF (6 atoms): 1,750 s on 16 vCPUs (AMD EPYC).", "CCSD(T) in a triple-zeta basis, and MP2 in that and a quadruple-zeta one, in PySCF, 2 runs (2 to 9 atoms): 4 to 73 s each on 4 vCPUs (AMD EPYC, Intel Xeon).", "CCSD(T) in a triple-zeta basis, and MP2 in that and a quadruple-zeta one, in PySCF (13 atoms): 20,991 s on 32 vCPUs (AMD EPYC)."]}